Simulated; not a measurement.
{"series": "Adsorption of HfBr4 on metals with adsorbed O", "what_changes": "the metal, with its usual cover of O", "about": "These values are gathered from the members' own records, and the series may have further members that aren't given here. A pair of members is compared in the methods that have both. The methods disagree on it if two put it in opposite orders, each by more than any stated margin, and it's otherwise too close to tell if one is within that margin. Signs are counted likewise. A percentage is null where the mean size is within the margin. Agreement between methods doesn't show that they're right.", "quantities": [{"quantity": "adsorption energy, in eV", "methods_and_checks": ["Plane-wave PAW DFT, with one adsorbate in a periodic slab's cell. A learned potential proposed the poses, r²SCAN+rVV10 relaxed the best, and the other functionals took its lowest structure, which they relaxed again on metals and left as it was elsewhere, so another form may be lower in them. Each value is for the lowest structure found in which the adsorbate stays whole, counted from the clean slab and the free adsorbate, and is negative for binding. A member that reacted in every start, or in effect in its lowest structure, is missing. Reactions weren't searched for and no barrier was calculated, so a member with no remark on a lower product may be only metastable too. Members can also differ in their cell, as each one's coverage shows, and unlike surfaces in their slab's thickness and in how fully they're ended."], "members": [{"member": "Mo(110), with half a layer of O in threefold hollows (2×1)", "note": "0.9 per nm²; Hf bonded to the surface's O at 2.02 Å, with 1 Br–Hf bond much stretched; its class is unchecked against measurements; its own record has a doubt", "r²SCAN+rVV10": -3.19, "rev-vdW-DF2": -2.74, "vdW-DF2": -1.73}, {"member": "Ru(0001), with a quarter layer of O in hcp hollows (2×2)", "note": "1.0 per nm²; Hf bonded to the surface's O at 1.92 Å, with 1 Br–Hf bond much stretched, with 2 Ru–O bonds of the slab opened; its class is unchecked against measurements; its own record has a doubt", "r²SCAN+rVV10": -3.42, "rev-vdW-DF2": -2.99, "vdW-DF2": -1.66}, {"member": "W(110), with half a layer of O in threefold hollows (2×1)", "note": "0.9 per nm²; Hf bonded to the surface's O at 2.03 Å, with 1 Br–Hf bond much stretched; its class is unchecked against measurements; its own record has a doubt", "r²SCAN+rVV10": -2.75, "rev-vdW-DF2": -2.33, "vdW-DF2": -1.24}], "agreement": {"margin": 0.05, "all methods": {"on_each_member's_sign": {"agree": 3, "disagree": 0}, "on_each_pair's_order": {"agree": 2, "disagree": 1}}, "rev-vdW-DF2 against r²SCAN+rVV10": {"on_each_member's_sign": {"agree": 3, "disagree": 0}, "on_each_pair's_order": {"agree": 3, "disagree": 0}, "mean_difference": 0.433, "mean_absolute_difference_as_percent_of_the_mean_size": 13.9, "mean_absolute_difference_in_changes_between_members_as_percent_of_their_mean_size": 4.5}, "vdW-DF2 against r²SCAN+rVV10": {"on_each_member's_sign": {"agree": 3, "disagree": 0}, "on_each_pair's_order": {"agree": 2, "disagree": 1}, "mean_difference": 1.58, "mean_absolute_difference_as_percent_of_the_mean_size": 50.5, "mean_absolute_difference_in_changes_between_members_as_percent_of_their_mean_size": 44.8}}}]}